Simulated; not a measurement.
{"property": "ideal tensile strength", "host": "NbP", "host_structure": "NbAs-type", "load": "tension along [1 0 0]", "series": ["Ideal strengths of NbAs-type NbP", "The ideal strength of NbAs-type crystals in tension along [1 0 0]"], "definition": "The crystal is stretched along [1 0 0], which is z, with its atoms and the other five stresses relaxed. The x axis is along [0 1 0]. The ideal strength is the first peak of the true stress against the engineering strain, along a path that keeps the cell's periodicity and the symmetry that the load leaves. It is an upper bound for a crystal with no defects, and real ones usually fail far below it.", "method": "r²SCAN, PBEsol and RPBE each relaxed the crystal and followed its own path, in VASP 6.6.1 (a patched build), in a cell of 4 atoms with 3,087 k-points and Methfessel–Paxton smearing of 0.2 eV. All values are from plane waves to 600 eV and the PAW datasets Nb_sv_GW and P_h. Stresses were corrected for the basis's Pulay stress. An optimiser of ours relaxed whatever the load's symmetry leaves free, until what was left should change the stress by about 1% or 0.02 GPa, though a point, even the peak, can be some 6% high where the crystal is about to give way. The highest point was then nudged, within that symmetry, and relaxed again more tightly. A fall of under 2% or 0.12 GPa isn't counted as a peak. The peak is the highest calculated point, so its strain can be off by half a step, and its stress can be about 2% low. The runs had no spin, and at the highest stress a start from parallel moments found no lower state. r²SCAN's path was tested near its highest stress, and further back if it was unstable there. The test took the phonons by finite displacements (Phonopy), at the 4 wavevectors of a supercell of 16 atoms with 240 k-points, and long waves in every direction from the elastic constants under that stress. It misses instabilities at other wavevectors, and any that has healed by that strain. Wavevectors are in the conventional cell's reciprocal vectors. There is no spin–orbit coupling, zero-point motion or temperature.", "known_errors": "On the cases calculated so far, the main method missed its check against published measurements, most of them taken from abstracts or at second hand: the limit in tension should be at least the strength of the best whiskers, nanowires and sheets, and was 2.4 times that at the median of 31 axes. But it was over 10% below in 5, mostly fcc metals along [1 1 0], whose measurements are themselves doubtful. Over all, the order was right in 84% of the pairs whose measurements differ by over 30%. In a sample of cases, a finer k-mesh with less smearing moved most peaks by under 1%, but several metals' by up to 7%. Where a curve pauses, the mesh can also decide whether that pause counts as the first peak, and so change the value severalfold. Single points in a second code, our DFT code, on the same structures gave most peak stresses within 2%, and all over 1 GPa within 6%. A metal's first slope is less certain than its peak. ", "peak_stress_GPa": {"r2SCAN": 41.3, "PBEsol": 40.2, "RPBE": 37.2}, "agreement": "The methods span 4.1 GPa, or 10% of their mean size.", "strain_at_the_peak_percent": {"r2SCAN": 36.3, "PBEsol": 32.5, "RPBE": 35.0}, "how_the_path_ends": {"r2SCAN, PBEsol and RPBE": "The stress passes through a smooth peak."}, "earlier_instability": "In r²SCAN the path becomes unstable at about 23.0% strain and 37.5 GPa, which is 91% of its highest stress, by a soft phonon at q = (0.5, 0.5, 0). Beyond that the crystal would leave this path. It may fail there, or turn into a less symmetric form that carries more, which wasn't followed.", "peak_stress_over_modulus_under_this_load_r2SCAN": 0.159, "unstrained_crystal": {"space_group": "I4_1md (109)", "conventional_cell_to_which_the_indices_refer": {"r2SCAN": {"a_ang": 3.34, "c_ang": 11.449}, "PBEsol": {"a_ang": 3.322, "c_ang": 11.289}, "RPBE": {"a_ang": 3.361, "c_ang": 11.487}}, "modulus_under_this_load_from_the_elastic_constants_r2SCAN_GPa": 260, "the_same_from_a_parabola_through_the_path's_first_three_points_r2SCAN_GPa": 260, "structure_r2SCAN": {"cell_ang": [[1.67, 5.725, -1.67], [-1.67, 5.725, 1.67], [1.67, -5.725, 1.67]], "atoms_ang": ["Nb 0.000 -0.001 0.000", "Nb 1.670 2.862 0.000", "P 0.000 4.775 0.000", "P 0.000 1.913 1.670"]}}, "path_r2SCAN": {"columns": ["strain_percent", "stress_GPa", "energy_meV_per_atom", "volume_change_percent", "strain_along_x_percent", "strain_along_y_percent", "the_Nb–P_bond_that_stretches_most_ang"], "rows": ["0.0 | -0.01 | 0.0 | 0.0 | 0.0 | 0.0 | 2.54", "1.0 | 2.55 | 1.3 | 0.4 | -0.3 | -0.3 | 2.545", "2.5 | 6.26 | 7.9 | 0.9 | -0.8 | -0.7 | 2.554", "5.0 | 12.1 | 30.4 | 1.9 | -1.6 | -1.4 | 2.57", "7.5 | 17.5 | 66.1 | 3.0 | -2.2 | -2.0 | 2.588", "10.0 | 22.4 | 113.5 | 4.0 | -2.9 | -2.6 | 2.608", "12.5 | 26.8 | 171.2 | 5.0 | -3.5 | -3.3 | 2.628", "15.0 | 30.5 | 237.5 | 6.0 | -4.2 | -3.8 | 2.65", "17.5 | 33.8 | 311.0 | 7.0 | -4.7 | -4.5 | 2.673", "20.0 | 36.0 | 389.9 | 7.8 | -5.5 | -5.0 | 2.697", "22.5 | 37.2 | 471.2 | 8.4 | -6.4 | -5.5 | 2.717", "25.0 | 38.5 | 554.1 | 9.1 | -7.1 | -6.1 | 2.737", "27.5 | 39.8 | 638.9 | 9.9 | -7.7 | -6.5 | 2.757", "30.0 | 40.9 | 725.3 | 11.0 | -8.3 | -6.9 | 2.781", "32.5 | 41.0 | 811.6 | 11.4 | -9.6 | -7.1 | 2.825", "35.0 | 41.2 | 896.9 | 12.0 | -10.4 | -7.4 | 2.873", "36.3 | 41.3 | 940.3 | 12.2 | -10.7 | -7.8 | 2.904", "37.5 | 41.2 | 981.4 | 12.2 | -11.0 | -8.2 | 2.937", "38.1 | 40.6 | 1002.0 | 11.8 | -11.3 | -8.7 | 2.977"]}, "tests_of_stability_r2SCAN": {"columns": ["strain_percent", "lowest_phonon", "stiffness_of_the_softest_long_wave_GPa"], "rows": ["17.5 | 2.51 THz at q = (0, 0, 1) | 61.4", "22.5 | 0.83 THz at q = (0.5, 0.5, 0) | 27.6", "25.0 | 1.76i THz at q = (0.5, 0.5, 0) | 30.3", "27.5 | 2.65i THz at q = (0.5, 0.5, 0) | 26.0"]}, "path_PBEsol_strain_percent_and_stress_GPa": "0.0 0.0; 1.0 2.48; 2.5 6.09; 5.0 11.8; 7.5 17.1; 10.0 21.8; 12.5 26.0; 15.0 29.6; 17.5 32.5; 20.0 34.2; 22.5 35.9; 25.0 37.7; 27.5 39.4; 30.0 40.1; 32.5 40.2; 33.8 40.2", "path_RPBE_strain_percent_and_stress_GPa": "0.0 0.0; 1.0 2.32; 2.5 5.67; 5.0 11.0; 7.5 15.8; 10.0 20.2; 12.5 24.1; 15.0 27.4; 17.5 30.2; 20.0 32.1; 22.5 33.3; 25.0 34.8; 27.5 36.2; 30.0 37.2; 32.5 37.1; 33.9 37.2; 35.0 37.2; 35.6 36.9", "at_the_highest_stress_r2SCAN": {"space_group": "Imm2 (44)", "stresses_xx_yy_zz_yz_xz_xy_GPa_tension_positive": [-0.01, -0.02, 41.3, 0.0, 0.0, 0.0], "bonds_in_the_cell_with_their_lengths_unstrained_and_here_ang": ["2 Nb–P: 2.54 to 2.90", "4 Nb–P: 2.55 to 2.83", "4 Nb–P: 2.55 to 2.81", "2 Nb–P: 2.54 to 2.47"], "structure": {"cell_ang": [[1.491, 5.278, -2.276], [-1.491, 5.278, 2.276], [1.491, -5.278, 2.276]], "atoms_ang": ["Nb 0.000 -0.037 0.000", "Nb 1.491 2.552 0.000", "P 0.000 4.524 0.000", "P 0.000 1.766 2.276"]}}, "run_times": ["r²SCAN relaxation of the crystal, in VASP (4 atoms): 1,287 s on 16 vCPUs (AMD EPYC).", "r²SCAN relaxations along the path, in VASP, 8 runs (4 atoms): 909 to 3,206 s each on 16 vCPUs (AMD EPYC, Intel Xeon).", "r²SCAN single point at the peak, and a trial of moments, in VASP (4 atoms): 1,119 s on 16 vCPUs (Intel Xeon).", "r²SCAN phonons and stiffness of the unstrained crystal, in VASP (32 atoms): 7,506 s on 32 vCPUs (Intel Xeon).", "r²SCAN phonons and stiffness of the strained crystal, in VASP, 4 runs (16 atoms): 4,964 to 7,500 s each on 32 vCPUs (AMD EPYC, Intel Xeon).", "PBEsol relaxation of the crystal, in VASP (4 atoms): 212 s on 16 vCPUs (AMD EPYC).", "PBEsol relaxations along the path, in VASP, 3 runs (4 atoms): 683 to 1,569 s each on 16 vCPUs (AMD EPYC).", "RPBE relaxation of the crystal, in VASP (4 atoms): 180 s on 16 vCPUs (AMD EPYC).", "RPBE relaxations along the path, in VASP, 3 runs (4 atoms): 1,105 to 2,065 s each on 16 vCPUs (AMD EPYC, Intel Xeon)."]}